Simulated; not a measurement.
{"subject": "The ideal tensile strength of the Σ7 (321)[-111] symmetric tilt boundary of W (bcc), with O as an interstitial", "series": ["Tensile strength of the Σ7 (321)[-111] symmetric tilt boundary of W (bcc) with guests, at 2.7 atoms per nm²", "Tensile strength of grain boundaries of W (bcc) with O"], "method": "Plane-wave PAW DFT in VASP 6.6.1 (our patched build, which its runs name), at 0 K, without vibrations or spin–orbit coupling. A periodic bicrystal is stretched along its boundaries' normal, with its width held at the bulk's and no shear strain, and its atoms are relaxed at each step. The strength is the highest normal stress on that path. r²SCAN, PBEsol and RPBE each have a path of their own, on their own lattice and with their own random shaking. The cell is too small for a crack or a dislocation to start locally, so this is an ideal strength, far above a real one. The cell has 60 sites, is 5.5 Å across at its narrowest, and has two equivalent boundaries about 13 Å apart. Their starting form was proposed by a search on potentials, relaxed by DFT in our DFT code, and scaled to VASP's lattice. Strains count from that clean cell's height. Each boundary has one O atom for every 0.38 nm², started at the site that was lowest for it in a wider cell, though another may be lower at this coverage. Whether so much would gather there isn't tested. A large guest's path starts compressed, and that of a small one on a site may start stretched. The clean boundary is pulled in the same cell, which may be wider than its smallest repeat, and so weaker. The steps are of 3% strain, until the stress has fallen by a fifth, or for three steps after its highest. A bicrystal goes on past such a fall while it has slid more than it has opened, and for up to six steps after its highest while its stress is rising again. Two more, of 1.5% and 0.75%, then start from the highest point so far, and from any earlier peak that it fell a fifth from. Each step's start is shaken by 0.02 Å, and relaxed without symmetry, by an optimiser of ours, to 0.008 eV/Å, or until its stress is 30% under the highest. So a stress that is marked as not fully relaxed shows only where we stopped, and might have fallen to nothing. No test for saddles follows, and the highest point usually lies slightly past an instability. The datasets are O and W_sv, the cutoff is 520 eV, and the Gaussian smearing is 0.15 eV. The bicrystal's mesh is 5×4×1. Stresses are corrected for the basis's own (Pulay) stress, which was found from the bulk's energies, and is +0.1 GPa in r²SCAN. The k-points that are listed for the lattice's runs are counted before the crystal's symmetry reduced them. The paths have no spin. r²SCAN's highest point is also solved from a start with parallel moments on its transition metals, though a rough first run in PBEsol can remove weak ones.", "known_errors": "In our tests, other shaking and a finer k-mesh changed 15 strengths of six boundaries by a median 2%, but one by over 10% (Cu with Bi), and moved Cu's stresses before the peak by up to 9% of its strength, and Al's by about 5%. Merely rerunning an Ir boundary that rearranges changed its strength by up to 12%. Doubling the cell's narrow side lowered the strength of Mo's Σ5 (310) by 11%, and made the Σ3 (111) of Mo and W give way sooner too, but didn't change that of NiAl's Σ5 (310). A second code, our DFT code, with the unstretched cell's height and shear relaxed, gave seven r²SCAN strengths from 5% lower to 0.5% higher. ", "lab_check": "This sort passed its lab check, of the sign of a guest's effect in metals, but with no margin. By the median of two or three boundaries, r²SCAN had the right sign for 36 of 37 pairs of guest and metal that mechanical tests find embrittled, and for 4 of 6 that they find strengthened. Three of those six changes are within 2% of zero, and it wrongly has Th weaken Ir by about 30%. Two more pairs had too few values. Most of the measurements are loose, and the strengths' sizes are unchecked.", "the_clean_boundary": {"strain_percent_and_stress_GPa": {"r²SCAN": [[0.0, -0.3], [3.0, 11.9], [6.0, 21.6], [9.0, 29.0], [10.5, 31.8], [11.25, 32.9], [12.0, 19.1, "not fully relaxed"], [15.0, 18.8, "not fully relaxed"], [18.0, 19.2, "not fully relaxed"]], "PBEsol": [[0.0, -0.1], [3.0, 12.0], [6.0, 21.9], [9.0, 29.3], [10.5, 32.1], [11.25, 33.1], [12.0, 16.9, "not fully relaxed"], [15.0, 16.8, "not fully relaxed"], [18.0, 18.4, "not fully relaxed"]], "RPBE": [[0.0, -0.4], [3.0, 10.8], [6.0, 19.8], [9.0, 26.5], [10.5, 28.9], [11.25, 20.1, "not fully relaxed"], [12.0, 17.5, "not fully relaxed"], [15.0, 16.7, "not fully relaxed"], [18.0, 17.4, "not fully relaxed"]]}, "strength_GPa": {"r²SCAN": 32.9, "PBEsol": 33.1, "RPBE": 28.9}, "r²SCAN_at_the_highest_stress": {"mean_sideways_stress_GPa": 18.9, "shear_stress_on_the_plane_GPa": 0.0}, "r²SCAN_structures": {"most_stretched_bond": {"atoms": "W–W", "length_A": {"at_0_percent": 2.84, "at_the_highest_stress": 3.27}, "its_nearer_atom_from_a_boundary_A": 0.7}, "roomiest_hole": {"at_0_percent": {"radius_to_the_nearest_nucleus_A": 2.1, "that_atom's_first_distance_from_a_boundary_A": 1}, "at_the_highest_stress": {"radius_to_the_nearest_nucleus_A": 2.4, "that_atom's_first_distance_from_a_boundary_A": 1}, "at_18_percent_not_fully_relaxed": {"radius_to_the_nearest_nucleus_A": 3.2, "that_atom's_first_distance_from_a_boundary_A": 1}}, "largest_sideways_slip_between_neighbours_A": {"at_the_highest_stress": 0.2, "at_18_percent_not_fully_relaxed": 2.3}}}, "the_boundary_with_O": {"strain_percent_and_stress_GPa": {"r²SCAN": [[0.0, -7.4], [3.0, 6.4], [6.0, 17.5], [9.0, 25.7], [10.5, 28.4], [11.25, 18.7, "not fully relaxed"], [12.0, 17.0, "not fully relaxed"], [15.0, 16.2, "not fully relaxed"], [18.0, 16.4, "not fully relaxed"]], "PBEsol": [[0.0, -7.1], [3.0, 6.6], [6.0, 17.8], [9.0, 26.2], [10.5, 29.4], [11.25, 30.6], [12.0, 17.7, "not fully relaxed"]], "RPBE": [[0.0, -6.8], [3.0, 5.7], [6.0, 15.8], [9.0, 23.2], [9.75, 24.4], [10.5, 20.1], [12.0, 15.0, "not fully relaxed"], [15.0, 13.2, "not fully relaxed"], [18.0, 14.2, "not fully relaxed"]]}, "strength_GPa": {"r²SCAN": 28.4, "PBEsol": 30.6, "RPBE": 24.4}, "r²SCAN_at_the_highest_stress": {"mean_sideways_stress_GPa": 14.7, "shear_stress_on_the_plane_GPa": 0.0}, "r²SCAN_structures": {"most_stretched_bond": {"atoms": "W–W", "length_A": {"at_0_percent": 3.1, "at_the_highest_stress": 3.67}, "its_nearer_atom_from_a_boundary_A": 0.7}, "roomiest_hole": {"at_0_percent": {"radius_to_the_nearest_nucleus_A": 2.1, "that_atom's_first_distance_from_a_boundary_A": 2}, "at_the_highest_stress": {"radius_to_the_nearest_nucleus_A": 2.4, "that_atom's_first_distance_from_a_boundary_A": 2}, "at_18_percent_not_fully_relaxed": {"radius_to_the_nearest_nucleus_A": 3.2, "that_atom's_first_distance_from_a_boundary_A": 0}}, "largest_sideways_slip_between_neighbours_A": {"at_the_highest_stress": 0.1, "at_18_percent_not_fully_relaxed": 2.0}}}, "result": {"strength_GPa": {"r²SCAN": 28.4, "PBEsol": 30.6, "RPBE": 24.4}, "change_from_the_clean_boundary_percent": {"r²SCAN": -13.9, "PBEsol": -7.4, "RPBE": -15.4}, "agreement": "The methods span 20% of the highest strength. In r²SCAN and RPBE it's weaker than the clean boundary. In PBEsol it's within 10% of the clean boundary, which is too close to tell."}, "structure": {"about": "The bicrystal at its highest stress, relaxed in r²SCAN, in Cartesian Å. Its boundaries began near 0.5 and 0.0 of its height.", "cell": [[5.495, 0.0, 0.0], [1.832, 6.854, 0.0], [0.0, 0.0, 28.756]], "atoms": ["W 0.46 0.95 0.69", "W 2.38 3.49 1.71", "W 6.91 5.97 2.50", "W 1.44 1.57 3.41", "W 6.01 4.02 4.32", "W 5.12 6.47 5.22", "W 2.38 2.07 6.13", "W 1.48 4.52 7.03", "W 1.48 0.13 7.94", "W 6.08 2.57 8.84", "W 5.17 5.02 9.74", "W 2.41 0.63 10.67", "W 1.56 3.07 11.65", "W 6.01 5.53 12.41", "W 0.49 1.07 13.42", "W 6.87 5.92 15.07", "W 4.96 3.38 16.09", "W 0.43 0.90 16.87", "W 5.90 5.29 17.79", "W 1.33 2.85 18.70", "W 2.22 0.40 19.60", "W 4.96 4.80 20.51", "W 5.86 2.34 21.41", "W 5.86 6.74 22.32", "W 1.26 4.30 23.22", "W 2.17 1.85 24.11", "W 4.93 6.24 25.05", "W 5.78 3.80 26.03", "W 1.32 1.34 26.79", "W 6.85 5.80 27.80", "W 3.20 0.96 0.67", "W 5.09 3.54 1.54", "W 4.16 5.97 2.49", "W 4.21 1.57 3.41", "W 3.27 4.01 4.30", "W 2.37 6.46 5.23", "W 5.12 2.07 6.13", "W 4.22 4.52 7.04", "W 4.22 0.13 7.94", "W 3.32 2.58 8.85", "W 2.41 5.02 9.74", "W 5.16 0.63 10.67", "W 4.34 3.10 11.50", "W 3.29 5.54 12.40", "W 3.35 1.16 13.44", "W 4.14 5.91 15.05", "W 2.25 3.32 15.92", "W 3.17 0.89 16.86", "W 3.13 5.30 17.79", "W 4.07 2.85 18.68", "W 4.97 0.40 19.61", "W 2.21 4.80 20.51", "W 3.12 2.35 21.42", "W 3.11 6.74 22.32", "W 4.02 4.29 23.23", "W 4.93 1.85 24.12", "W 2.18 6.24 25.05", "W 3.00 3.77 25.88", "W 4.04 1.33 26.78", "W 3.99 5.71 27.82", "O 1.85 2.62 13.77", "O 5.49 4.25 28.15"]}, "run_times": ["r²SCAN stresses of the perfect crystal, for its lattice, in VASP (1 atoms): 117 s on 16 vCPUs (AMD EPYC).", "PBEsol stresses of the perfect crystal, for its lattice, in VASP (1 atoms): 44 s on 16 vCPUs (AMD EPYC).", "RPBE stresses of the perfect crystal, for its lattice, in VASP (1 atoms): 63 s on 16 vCPUs (AMD EPYC).", "r²SCAN relaxation in VASP, 18 runs (60 to 62 atoms): 1,388 to 9,640 s each on 32 vCPUs (AMD EPYC, Intel Xeon).", "r²SCAN single point from other starting moments in VASP, 2 runs (60 to 62 atoms): 1,613 to 2,295 s each on 32 vCPUs (Intel Xeon).", "PBEsol relaxation in VASP, 16 runs (60 to 62 atoms): 953 to 5,522 s each on 32 vCPUs (AMD EPYC, Intel Xeon).", "RPBE relaxation in VASP, 18 runs (60 to 62 atoms): 736 to 3,844 s each on 32 vCPUs (AMD EPYC, Intel Xeon)."]}